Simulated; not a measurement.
{"series": "Adsorption of SiH2Cl2 on GaN(0001)", "what_changes": "how the surface is ended", "about": "These values are gathered from the members' own records, and the series may have further members that aren't given here. A pair of members is compared in the methods that have both. The methods disagree on it if two put it in opposite orders, each by more than any stated margin, and it's otherwise too close to tell if one is within that margin. Signs are counted likewise. A percentage is null where the mean size is within the margin. Agreement between methods doesn't show that they're right.", "quantities": [{"quantity": "adsorption energy, in eV", "methods_and_checks": ["Plane-wave PAW DFT, with one adsorbate in a periodic slab's cell. A learned potential proposed the poses, r²SCAN+rVV10 relaxed the best, and the other functionals took its lowest structure, which they relaxed again on metals and left as it was elsewhere, so another form may be lower in them. Each value is for the lowest structure found in which the adsorbate stays whole, counted from the clean slab and the free adsorbate, and is negative for binding. A member that reacted in every start, or in effect in its lowest structure, is missing. Reactions weren't searched for and no barrier was calculated, so a member with no remark on a lower product may be only metastable too. Members can also differ in their cell, as each one's coverage shows, and unlike surfaces in their slab's thickness and in how fully they're ended."], "members": [{"member": "GaN(0001), with three Cl for every four top Ga atoms", "note": "1.0 per nm²; no bond to the surface; its class is unchecked against measurements", "r²SCAN+rVV10": -0.29, "rev-vdW-DF2": -0.27, "RPBE-D3": -0.27, "HSE06-D3": -0.39, "ωB97M-V": -0.34}, {"member": "GaN(0001), with three F for every four top Ga atoms", "note": "1.0 per nm²; Si bonded to the surface's F at 1.65 Å, with 7 Ga–F bonds of the slab opened; the search also met a lower product of a reaction, at -1.96 eV in r²SCAN+rVV10; its class is unchecked against measurements", "r²SCAN+rVV10": -1.41, "rev-vdW-DF2": -1.05, "RPBE-D3": -1.09, "HSE06-D3": -1.69, "ωB97M-V": -1.25}, {"member": "GaN(0001), with H on three in four of the top Ga atoms", "note": "1.0 per nm²; Cl bonded to the surface's Ga at 2.63 Å; the search also met a lower product of a reaction, at -1.24 eV in r²SCAN+rVV10; its class is unchecked against measurements", "r²SCAN+rVV10": -0.77, "rev-vdW-DF2": -0.63, "RPBE-D3": -0.58, "HSE06-D3": -0.88, "ωB97M-V": -0.82}, {"member": "GaN(0001), with NH₂ on three in four of the top Ga atoms and NH₃ on the rest", "note": "1.0 per nm²; no bond to the surface; its class is unchecked against measurements", "r²SCAN+rVV10": -0.38, "rev-vdW-DF2": -0.32, "RPBE-D3": -0.36, "HSE06-D3": -0.43, "ωB97M-V": -0.42}, {"member": "GaN(0001), with OH on three in four of the top Ga atoms and H₂O on the rest", "note": "1.0 per nm²; Si bonded to the surface's O at 1.84 Å, hydrogen-bonded, with 1 O–H bond of the slab opened; counted from a metastable form of the clean slab; the search also met a lower product of a reaction, at -1.18 eV in r²SCAN+rVV10; its class is unchecked against measurements", "r²SCAN+rVV10": -0.69, "rev-vdW-DF2": -0.47, "RPBE-D3": -0.25, "HSE06-D3": -0.78, "ωB97M-V": -0.62}], "agreement": {"margin": 0.05, "all methods": {"on_each_member's_sign": {"agree": 5, "disagree": 0}, "on_each_pair's_order": {"agree": 7, "disagree": 1, "too_close_to_tell": 2}}, "rev-vdW-DF2 against r²SCAN+rVV10": {"on_each_member's_sign": {"agree": 5, "disagree": 0}, "on_each_pair's_order": {"agree": 9, "disagree": 0, "too_close_to_tell": 1}, "mean_difference": 0.16, "mean_absolute_difference_as_percent_of_the_mean_size": 22.6, "mean_absolute_difference_in_changes_between_members_as_percent_of_their_mean_size": 31.9}, "RPBE-D3 against r²SCAN+rVV10": {"on_each_member's_sign": {"agree": 5, "disagree": 0}, "on_each_pair's_order": {"agree": 8, "disagree": 1, "too_close_to_tell": 1}, "mean_difference": 0.198, "mean_absolute_difference_as_percent_of_the_mean_size": 28.0, "mean_absolute_difference_in_changes_between_members_as_percent_of_their_mean_size": 43.3}, "HSE06-D3 against r²SCAN+rVV10": {"on_each_member's_sign": {"agree": 5, "disagree": 0}, "on_each_pair's_order": {"agree": 9, "disagree": 0, "too_close_to_tell": 1}, "mean_difference": -0.126, "mean_absolute_difference_as_percent_of_the_mean_size": 17.8, "mean_absolute_difference_in_changes_between_members_as_percent_of_their_mean_size": 18.3}, "ωB97M-V against r²SCAN+rVV10": {"on_each_member's_sign": {"agree": 5, "disagree": 0}, "on_each_pair's_order": {"agree": 10, "disagree": 0}, "mean_difference": 0.018, "mean_absolute_difference_as_percent_of_the_mean_size": 10.5, "mean_absolute_difference_in_changes_between_members_as_percent_of_their_mean_size": 20.5}}}]}